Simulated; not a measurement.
{"film": "amorphous In–Ga–Zn oxide (In:Ga:Zn = 4:1:1)", "defect": "one added F", "series": "Added F atoms in amorphous In–Ga–Zn oxide (In:Ga:Zn = 4:1:1), from site to site", "method": "Plane-wave PAW DFT in our DFT code, at the one k-point (¼, ¼, ¼) and at the film's own fixed lattice. r²SCAN found the structures, with the middle of a smooth cutoff at 330 eV in the searches and then at 540 eV. HSE06, DD-PBE0 and HISS are single points at those structures, at 510 eV. DD-PBE0 has 1/ε∞ = 0.257 of exact exchange, by the film's calculated ε∞, and HISS is a double range-separated hybrid. An even number of electrons was relaxed without spin, and then tested for a lower magnetic state in r²SCAN, but not in the hybrids. \"HSE06, relaxed\" is no single point, but has each structure converged again in HSE06. At each charge DFT relaxed starting structures about the site. Where a first round of those gave a form of the wanted sort, with an even number of electrons, a learned potential proposed more. The lowest form of that sort was taken, which needn't be the lowest in the cell. Where hops were searched, it then settled, step by step, into any lower minimum that it reaches with its charge kept, either over less than 0.2 eV or, if that minimum is no hop away, by a way no higher than its lowest hop. The film wasn't annealed about it. Only the ion F⁻ was searched, between the film's atoms or in the place of an O that it pushes out. The first starts lay within about 3.5 Å of the chosen O, and were followed wherever they relaxed to. A hop moves the defect by over 1.5 Å, or changes which anions are bonded to each other. It keeps its charge all the way, and in r²SCAN has a barrier back of at least 0.15 eV. Ways on which the charge leaves for a band weren't aimed at, and don't count. A move of under 2.5 Å counts only if the ion both loses a metal and gains one. Changing places with an O was hardly searched. A hop may only cross the void that it's in, and leaving that can take several times as much, so the lowest doesn't show how mobile it is. A hop's barrier is r²SCAN's highest saddle over the start, with no zero-point energy or correction for images. Where it has several, those within 0.1 eV of that one were tested too, and some lower ones, as where its prefactor is large. Its rate adds the waiting time over any of them that lengthens the wait by a quarter or more in some method. An untested one may still be the slowest. A rate is along that one way, and counts no time in any minimum but the start. A hop's end may fall further. A single hop may be undone, so these aren't the activation energies of diffusion. Climbing-image nudged elastic bands (NEBs) ran towards the likeliest neighbouring minima. A saddle was sought at each hump, and any that converged was relaxed down both sides, until saddles, or NEBs with no hump, joined the two ends, or a few rounds had run. The lowest hops found are given, with each sort of end in turn. Rates are from harmonic transition-state theory with quantum modes and no thermal expansion, times Skodje and Truhlar's tunnelling factor for a parabolic barrier. A prefactor is one saddle's rate divided by exp(−barrier/kT), so it includes the zero-point energy, which the barrier leaves out. Every method's rate has r²SCAN's prefactor, in which any other mode within 15 cm⁻¹ of zero counts as 15. The modes are the whole cell's, at the lower cutoff. Structures and charges are r²SCAN's. A way that was still unjoined after a few rounds of NEBs was dropped, unless those put it under every joined hop, in which case more were run. In, Ga and Zn count as bonded to O, F or N within 2.65, 2.35 and 2.5 Å, and to Cl within 0.35 more. Two anions are bonded within 2.1 Å, or 2.3 with Cl. A metal's count of O leaves out an added O₂. Its bond to O is broken or made if it passes that length by 0.15 Å on both sides.", "film's_making": "The film is modelled by 7 cubic, periodic and stoichiometric cells of 174 atoms, with no surface and no hydrogen of their own. A learned potential cooled each from a melt, at 10 K/ps from 1,900 to 700 K, at no pressure. 1 more of this film's cells was dropped for beginning to crystallise. r²SCAN relaxed the cells to zero pressure, though a cube keeps a shear stress of about 1 GPa, and aged them: it put a vacancy (neutral, and +2) or a proton at each O, or a hydride beside each metal atom, relaxed, undid that and relaxed again, and kept any form that was over 0.04 eV lower with no O–O or metal–metal bond. A wider search can still find lower ones. A sputtered or ALD film isn't made so, and its structure may differ.", "known_errors": "At 14 sites of seven such defects in two compositions, r²SCAN's search was repeated with about twice the starts and paths. Two, of F and Cl in an O's place, found lower starts and hadn't ended. Of the others' 14 lowest barriers, eight stayed within 0.05 eV, and six fell, by 3 to 23%, so a lower hop is often missed. Converged again in cells four times as large, in r²SCAN at the lower cutoff, 13 barriers moved by 0.06 eV (root mean square; 4% of their mean), and one of them by about 20%. Another, which moves 26 atoms, didn't converge there. At the same structures, 94 r²SCAN barriers, none of them O₂'s, differed in VASP by 0.05 eV (root mean square; 4% of their mean), and the oxide ion's by 9%. Against the RPA at the same structures, 131 barriers of F, Cl, N₂ and the oxide ion differed by 8% in r²SCAN, 4% in HSE06, 5% in DD-PBE0 and 14% in HISS (root mean squares, over their mean of 1.3 eV). These defects' prefactors weren't tested, and nor was the harmonic approximation.", "lab_check": "We know of no measured barrier or rate that is surely this defect's, so these values are unchecked.", "cell": {"atoms": "In48 Ga12 Zn12 O102", "side_Å": 13.17, "film's_density_g/cm³": 6.37}, "site": "cell 5, site 151, an O that was chosen at random, apart from its cell's others", "charges": [{"charge": "−1", "start": {"it_is": "a fluoride ion", "its_anions": [{"atom": "F", "its_metals_(and_how_many_O_each_has)": "Ga at 1.94 Å (4 O), Zn at 2.02 Å (3 O)", "Bader_charge_e": -0.82}]}, "search": "21 relaxations at neighbouring places, 27 NEBs and 28 saddles, some of which may be the same", "hops": [{"hop": "F moves to another place", "its_move_Å": 3.04, "its_metals": {"kept": "Ga", "lost": "Zn", "gained": "In2Ga"}, "saddles_on_the_way": 4, "film's_change": {"furthest_move": "F by 3.04 Å", "move_over_0.5_Å": "1 F, 7 O and 1 Zn", "bonds_broken": "1 In–O and 2 Zn–O", "bonds_made": "1 In–O and 2 Zn–O"}, "saddle": {"its_unstable_mode_moves_most": "O", "its_anions": [{"atom": "F", "its_metals_(and_how_many_O_each_has)": "Ga at 1.97 Å (5 O), In at 2.43 Å (4 O), In at 2.47 Å (5 O), In at 2.47 Å (5 O)", "Bader_charge_e": -0.82}], "moving_O's_metals": "Ga at 1.81 Å (4 O), In at 2.09 Å (5 O), In at 2.10 Å (6 O)", "atoms_within_3.5_Å_of_the_moving_O_xyz": "O 0.00 0.00 0.00; Ga 0.75 0.14 1.65; In -1.05 -1.57 -0.90; In -1.26 1.68 -0.03; F 0.84 -2.12 0.60; O -2.13 0.18 -1.42; O 0.08 1.82 1.89; O 0.39 2.76 -0.95; Zn 1.93 1.54 -1.75; O 2.67 0.16 1.57; O -0.03 -1.46 -2.78; O 0.86 -1.04 3.04; O 3.16 -0.11 -1.16", "imaginary_wavenumber_cm⁻¹": 48}, "end": {"it_is": "a fluoride ion", "its_anions": [{"atom": "F", "its_metals_(and_how_many_O_each_has)": "Ga at 2.17 Å (4 O), In at 2.24 Å (5 O), Ga at 2.34 Å (5 O), In at 2.40 Å (5 O)", "Bader_charge_e": -0.83}]}, "end_over_the_start_eV": {"r²SCAN": 0.5, "HSE06": 0.65, "DD-PBE0": 0.65, "HISS": 0.82, "HSE06, relaxed": 0.64}, "barrier_eV": {"r²SCAN": 0.8, "HSE06": 0.84, "DD-PBE0": 0.83, "HISS": 0.83, "HSE06, relaxed": 0.84}, "barrier's_range_across_methods": {"eV": 0.04, "percent_of_their_mean": 5}, "zero-point_change_eV": 0.0, "rates": {"100 °C": {"prefactor_THz": 7.7, "log10_of_the_rate_per_second": {"r²SCAN": 2.1, "HSE06": 1.6, "DD-PBE0": 1.6, "HISS": 1.7, "HSE06, relaxed": 1.6}, "range_in_decades": 0.6}, "250 °C": {"prefactor_THz": 7.8, "log10_of_the_rate_per_second": {"r²SCAN": 5.2, "HSE06": 4.8, "DD-PBE0": 4.9, "HISS": 4.9, "HSE06, relaxed": 4.8}, "range_in_decades": 0.4}, "400 °C": {"prefactor_THz": 7.9, "log10_of_the_rate_per_second": {"r²SCAN": 6.9, "HSE06": 6.6, "DD-PBE0": 6.7, "HISS": 6.7, "HSE06, relaxed": 6.6}, "range_in_decades": 0.3}}, "notes": ["In HISS there is little or no barrier back, so the end wouldn't last."]}, {"hop": "F moves to another place", "its_move_Å": 3.42, "its_metals": {"kept": "Zn", "lost": "Ga", "gained": "In2"}, "saddles_on_the_way": 3, "film's_change": {"furthest_move": "F by 3.42 Å", "move_over_0.5_Å": "1 F, 2 O and 1 In", "bonds_broken": "3 In–O and 1 Zn–O", "bonds_made": "2 In–O and 1 Zn–O"}, "saddle": {"its_unstable_mode_moves_most": "F", "its_anions": [{"atom": "F", "its_metals_(and_how_many_O_each_has)": "In at 2.06 Å (5 O), Zn at 2.09 Å (4 O), In at 2.29 Å (5 O)", "Bader_charge_e": -0.79}], "atoms_within_3.5_Å_of_the_moving_F_xyz": "F 0.00 0.00 0.00; In 1.96 -0.46 -0.43; Zn -1.70 0.90 0.80; In -0.81 -1.96 -0.87; O -2.31 -0.54 -0.40; O -0.13 1.32 2.14; O 0.79 -1.18 -2.10; O 2.21 -0.44 1.60; O 1.15 -2.78 0.23; O 2.49 1.49 -0.94; O -1.11 -2.18 2.39; In -0.79 -0.33 3.33", "imaginary_wavenumber_cm⁻¹": 93}, "end": {"it_is": "a fluoride ion", "its_anions": [{"atom": "F", "its_metals_(and_how_many_O_each_has)": "In at 2.13 Å (5 O), In at 2.22 Å (5 O), Zn at 2.46 Å (4 O)", "Bader_charge_e": -0.8}]}, "end_over_the_start_eV": {"r²SCAN": 0.6, "HSE06": 0.55, "DD-PBE0": 0.54, "HISS": 0.36, "HSE06, relaxed": 0.54}, "barrier_eV": {"r²SCAN": 1.34, "HSE06": 1.31, "DD-PBE0": 1.3, "HISS": 1.2, "HSE06, relaxed": 1.32}, "barrier's_range_across_methods": {"eV": 0.13, "percent_of_their_mean": 10}, "zero-point_change_eV": 0.03, "rates": {"100 °C": {"prefactor_THz": 1.5, "log10_of_the_rate_per_second": {"r²SCAN": -5.9, "HSE06": -5.5, "DD-PBE0": -5.4, "HISS": -4.1, "HSE06, relaxed": -5.6}, "range_in_decades": 1.8}, "250 °C": {"prefactor_THz": 1.9, "log10_of_the_rate_per_second": {"r²SCAN": -0.6, "HSE06": -0.4, "DD-PBE0": -0.2, "HISS": 0.7, "HSE06, relaxed": -0.4}, "range_in_decades": 1.3}, "400 °C": {"prefactor_THz": 2.1, "log10_of_the_rate_per_second": {"r²SCAN": 2.3, "HSE06": 2.5, "DD-PBE0": 2.6, "HISS": 3.3, "HSE06, relaxed": 2.5}, "range_in_decades": 1.0}}}], "barriers_of_the_other_hops_that_were_found,_in_r²SCAN_at_the_lower_cutoff_eV": [1.56, 1.6, 1.76, 1.86], "notes": ["r²SCAN's search also met a minimum 0.61 eV under the start, with the defect 5.6 Å away and 4 of the atoms moved by over 0.5 Å."]}], "note_on_the_runs": "A run of rough relaxations has up to four, with the time of all and the steps of the longest.", "run_times": ["rough r²SCAN relaxations of a search, in our DFT code, 6 runs (175 atoms): 160 to 1,026 s each on 4 vCPUs (AMD EPYC, Intel Xeon).", "rough r²SCAN bands, with their saddles and descents, in our DFT code, 27 runs (175 atoms): 230 to 7,611 s each on 4 vCPUs (AMD EPYC, Intel Xeon).", "r²SCAN saddle search and single point, in our DFT code, 2 runs (175 atoms): 631 to 697 s each on 8 vCPUs (Intel Xeon).", "single points in HSE06, DD-PBE0, HISS, with the search for lower states, in our DFT code, 4 runs (175 atoms): 44 to 71 s each on one H100.", "HSE06 saddle search and single point, in our DFT code, 2 runs (175 atoms): 37 s each on one H100.", "r²SCAN relaxation and single point, in our DFT code, 2 runs (175 atoms): 565 to 566 s each on 8 vCPUs (Intel Xeon).", "HSE06 relaxation and single point, in our DFT code, 2 runs (175 atoms): 25 to 30 s each on one H100.", "the whole cell's rough r²SCAN force constants, by finite differences, in our DFT code, 3 runs (175 atoms): 220 to 235 s each on one H100."]}